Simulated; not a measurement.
{"series": "Thermal ALD from MoI4 and Si2H6", "what_changes": "the film or its face", "about": "These values are gathered from the members' own records, and the series may have further members that aren't given here. A pair of members is compared in the methods that have both. The methods disagree on it if two put it in opposite orders, each by more than any stated margin, and it's otherwise too close to tell if one is within that margin. Signs are counted likewise. A percentage is null where the mean size is within the margin. Agreement between methods doesn't show that they're right.", "quantities": [{"quantity": "the lowest temperature at which the film grows, limited or not, in K", "methods_and_checks": ["Our own mean-field simulations of thermal ALD on one face of the film, every 25 °C from 50 to 650 °C, with rate constants from plane-wave DFT: rev-vdW-DF2's structures and vibrations, and each functional's single points. Doses are 10 Pa of the precursor for 2 s and 100 Pa of each co-reactant for 10 s. optB88-vdW is close kin to rev-vdW-DF2, and RPBE has no dispersion, which can give a molecule a false barrier to landing. The model has only the film's own surface and buries free carbon only where a quantity says so, so it can miss the decomposition that ends a real window. It assumes that by-products never return, so that an uphill cycle can run, that a dose of Si or B limits itself, and that just one layer of a compound film can react in a cycle, and mixes freely. It also assumes that H and a co-reactant's own species don't crowd the precursor's, though in DFT's layers they do. Many windows rest on that, so a note gives rev-vdW-DF2's value with shared crowding where it differs. Each cycle has its own list of steps, whose choice can change a carbon-bearing precursor's growth hundreds of times, and decide whether there is any. A full layer can jam, since a step's products need their whole size in it, which can give a false lack of growth. Growth counts as the film's where it's near its composition, the precursor doesn't go on depositing with its residues, and no one foreign solid stays favoured, with over one atom a nm² of its foreign elements on the face, through all the doses (in unlimited growth, the precursor's) of the last cycle, or of most of the last ones where they swing. One usually is after some dose, so a real film may be impure. Growth doesn't count as self-limited where a longer dose of the precursor, or of a co-reactant with Al or Zn, was found to raise the deposit steeply, to several layers. All four functionals put every checked deposition from a halide, a carbonyl or RuO4 too far uphill, by about half of its enthalpy's mean size, so a lack of growth, or etching, may be false even where they agree. This model missed our pass mark against published processes (70% of each outcome right, and temperatures within 50 K, better than guessing their median and 75% in order). So did an earlier version, whose cases guided its changes. It ran at its own doses, on flat faces, and is fitted to no case, but wasn't built blind to any. Growth counted, self-limited or not, at any temperature that the paper tried, unless one foreign solid stayed favoured. The figures are rev-vdW-DF2's. Its new cases are too few for a pass. Of 6 processes that grew the metal, it grew it in 3, but all of those are just old cases with one more dose. In 6 that grew an oxide or a nitride, it grew no metal, but nothing else either. For 7 precursors, its temperatures of decomposition were a mean 219 K from the published ones (42% of the absolute temperature; +162 K with its sign), or 120 K (23%; +40 K) if their carbon can become graphite, against 85 K for guessing their median. Many of the published ones are only upper bounds, and one is disputed. On the old cases, which are no test of the changes, it grew the metal in 19 of the 24 that did (RPBE in 4, and rev-vdW-DF2 in 2 if every adsorbate crowds every other), and wrongly in 3 of the 11 that didn't. It was off by 78 K (16%; +58 K) in 18 lowest reported temperatures of growth, against 47 K for guessing, and by 267 K (50%; +255 K) in 8 of decomposition, or 126 K (24%; +37 K) with graphite, against 86 K. Temperatures outside 50 to 650 °C count as those ends, and without graphite 9 of the 15 precursors didn't decompose below 650 °C. Most of the processes that grew the metal burn the ligands of Ru, Rh or Ir, and none confirms the model's growth from a chloride, or of a silicide or an aluminide. The model also missed our pass mark on published processes for Co, Cu, Ni, Pt, W and four nitrides, with no silicide or aluminide among them. They were listed beforehand, but the model was then changed after runs on closely related cycles, and a few weren't calculated. In rev-vdW-DF2 it grew the metal in 13 of 15 that did (7 if every adsorbate crowds every other, and 4 in RPBE), though two of those were only a Cu precursor's own decomposition. The count stayed at 13 until more of nitrogen's steps were added, which made it 14, but that came after these results had been seen, so the gain is no test. It grew the metal in just 2 of 12 more that had been set aside as poorer tests. It grew a conducting nitride in 2 of 10 that did, and only from 450 °C. Of 28 that gave an oxide, another nitride or nothing, it wrongly grew the conductor in 11 (4 with that crowding), and nothing in 14. With O₂ or O₃ as the only co-reactant, all 12 processes of Co, Cu, Ni and W really gave oxides, but it gave the metal in 7. It was off by a mean 122 K (23% of the absolute temperature; +89 K with its sign) in 11 lowest reported temperatures of growth, most of all on the nitrides, against 79 K for guessing their median. In 11 temperatures of decomposition, many only bounds and none on Cu or Ni, it was off by 264 K (51%; +264 K), or 135 K (26%; +84 K) with graphite, against 66 K. Those figures count as 650 °C the 2 that didn't grow below that, and the 7 that didn't decompose (1 with graphite)."], "members": [{"member": "Mo(110)", "note": "With shared crowding, none. The cycles already deposit from 323 K in rev-vdW-DF2 (solid MoSi2), 373 K in r²SCAN+rVV10 (solid MoSi2), 323 K in optB88-vdW (solid MoSi2) and 323 K in RPBE (solid Mo5Si3), and only the favouring of that solid keeps this from counting. How much of it would form wasn't calculated. MoI3 leaves as fast as its vapour pressure in the model allows at 400 to 425 °C in rev-vdW-DF2; 425 to 525 °C in r²SCAN+rVV10; 425 to 450 °C in optB88-vdW. That rate is an upper bound, and the pressure can be several powers of ten off, so any etching, onset or end of growth there is unsure. In rev-vdW-DF2 MoI4's dose is over 10,000 times its vapour pressure at 50 to 75 °C, so it would probably just condense there. The model doesn't let it, so any growth there may be false.", "rev-vdW-DF2": 598.0}, {"member": "Mo₃Si(110)", "note": "None up to 923 K in rev-vdW-DF2, r²SCAN+rVV10, optB88-vdW and RPBE. Any metal from the precursor by itself grows at this compound face's rates, though it would soon cover the face, so such growth may be false. MoI3 leaves as fast as its vapour pressure in the model allows at 425 to 450 °C in r²SCAN+rVV10. That rate is an upper bound, and the pressure can be several powers of ten off, so any etching, onset or end of growth there is unsure. In rev-vdW-DF2 MoI4's dose is over 10,000 times its vapour pressure at 50 to 75 °C, so it would probably just condense there. The model doesn't let it, so any growth there may be false. In rev-vdW-DF2 at 150 to 275 °C a dose converts or removes nearly all of the main solid in the one layer within reach, so with a deeper reach it might go on."}, {"member": "Mo₅Si₃(110)", "note": "None up to 923 K in rev-vdW-DF2, r²SCAN+rVV10, optB88-vdW and RPBE. Any metal from the precursor by itself grows at this compound face's rates, though it would soon cover the face, so such growth may be false. MoI3 leaves as fast as its vapour pressure in the model allows at 400 to 500 °C in rev-vdW-DF2; 425 to 550 °C in r²SCAN+rVV10; 425 to 525 °C in optB88-vdW. That rate is an upper bound, and the pressure can be several powers of ten off, so any etching, onset or end of growth there is unsure. In rev-vdW-DF2 MoI4's dose is over 10,000 times its vapour pressure at 50 to 75 °C, so it would probably just condense there. The model doesn't let it, so any growth there may be false. Growth counts as self-limited at 525 to 550 °C in r²SCAN+rVV10, though it's unlimited at a lower temperature. Only thresholds tell the two apart, so it may still rise in step with the dose."}, {"member": "hexagonal MoSi₂(10-11)", "note": "None up to 923 K in RPBE. With shared crowding, none. How much of it would form wasn't calculated. At 175 °C rev-vdW-DF2 favours solid MoI2 after MoI4, by 0.13 eV an atom. The model keeps such atoms on top, for another dose to remove, so a real film may be less pure, or that solid. Any metal from the precursor by itself grows at this compound face's rates, though it would soon cover the face, so such growth may be false. MoI3 leaves as fast as its vapour pressure in the model allows at 425 °C in r²SCAN+rVV10. That rate is an upper bound, and the pressure can be several powers of ten off, so any etching, onset or end of growth there is unsure. In rev-vdW-DF2 MoI4's dose is over 10,000 times its vapour pressure at 50 to 75 °C, so it would probably just condense there. The model doesn't let it, so any growth there may be false. At 150 °C in optB88-vdW the cycles don't settle, but swing, and their mean is given. Such swings need the model's uniform layer, and may not be real. Whether the film grows up to 400 °C in rev-vdW-DF2 is reversed if a metal atom can join or leave the film with one halogen, as at a kink. In rev-vdW-DF2 at 175 to 250 °C a dose converts or removes nearly all of the main solid in the one layer within reach, so with a deeper reach it might go on. Near or below the simulated amounts of I*, DFT's layers rebuild the face or react, so their saturation is unsure, and a real face may go on reacting.", "optB88-vdW": 423.0}, {"member": "tetragonal MoSi₂(110)", "note": "With shared crowding, 723 K. Any metal from the precursor by itself grows at this compound face's rates, though it would soon cover the face, so such growth may be false. MoI3 leaves as fast as its vapour pressure in the model allows at 400 to 475 °C in rev-vdW-DF2; 425 to 575 °C in r²SCAN+rVV10; 425 to 500 °C in optB88-vdW. That rate is an upper bound, and the pressure can be several powers of ten off, so any etching, onset or end of growth there is unsure. In rev-vdW-DF2 MoI4's dose is over 10,000 times its vapour pressure at 50 to 75 °C, so it would probably just condense there. The model doesn't let it, so any growth there may be false.", "rev-vdW-DF2": 623.0, "r²SCAN+rVV10": 698.0, "optB88-vdW": 573.0}, {"member": "tetragonal MoSi₂(112)", "note": "None up to 923 K in RPBE. With shared crowding, 823 K. At 300 °C rev-vdW-DF2 favours solid MoI2 after MoI4, by 0.14 eV an atom. The model keeps such atoms on top, for another dose to remove, so a real film may be less pure, or that solid. Any metal from the precursor by itself grows at this compound face's rates, though it would soon cover the face, so such growth may be false. MoI3 leaves as fast as its vapour pressure in the model allows at 425 °C in r²SCAN+rVV10. That rate is an upper bound, and the pressure can be several powers of ten off, so any etching, onset or end of growth there is unsure. In rev-vdW-DF2 MoI4's dose is over 10,000 times its vapour pressure at 50 to 75 °C, so it would probably just condense there. The model doesn't let it, so any growth there may be false. Near or below the simulated amounts of Si*, DFT's layers rebuild the face or react, so their saturation is unsure, and a real face may go on reacting.", "rev-vdW-DF2": 473.0, "r²SCAN+rVV10": 498.0, "optB88-vdW": 498.0}]}, {"quantity": "the lowest temperature at which the precursor by itself goes on depositing its metal, or a carbide, nitride, oxide or phosphide of it, in K", "methods_and_checks": ["Our own mean-field simulations of thermal ALD on one face of the film, every 25 °C from 50 to 650 °C, with rate constants from plane-wave DFT: rev-vdW-DF2's structures and vibrations, and each functional's single points. Doses are 10 Pa of the precursor for 2 s and 100 Pa of each co-reactant for 10 s. optB88-vdW is close kin to rev-vdW-DF2, and RPBE has no dispersion, which can give a molecule a false barrier to landing. The model has only the film's own surface and buries free carbon only where a quantity says so, so it can miss the decomposition that ends a real window. It assumes that by-products never return, so that an uphill cycle can run, that a dose of Si or B limits itself, and that just one layer of a compound film can react in a cycle, and mixes freely. It also assumes that H and a co-reactant's own species don't crowd the precursor's, though in DFT's layers they do. Many windows rest on that, so a note gives rev-vdW-DF2's value with shared crowding where it differs. Each cycle has its own list of steps, whose choice can change a carbon-bearing precursor's growth hundreds of times, and decide whether there is any. A full layer can jam, since a step's products need their whole size in it, which can give a false lack of growth. Growth counts as the film's where it's near its composition, the precursor doesn't go on depositing with its residues, and no one foreign solid stays favoured, with over one atom a nm² of its foreign elements on the face, through all the doses (in unlimited growth, the precursor's) of the last cycle, or of most of the last ones where they swing. One usually is after some dose, so a real film may be impure. Growth doesn't count as self-limited where a longer dose of the precursor, or of a co-reactant with Al or Zn, was found to raise the deposit steeply, to several layers. All four functionals put every checked deposition from a halide, a carbonyl or RuO4 too far uphill, by about half of its enthalpy's mean size, so a lack of growth, or etching, may be false even where they agree. This model missed our pass mark against published processes (70% of each outcome right, and temperatures within 50 K, better than guessing their median and 75% in order). So did an earlier version, whose cases guided its changes. It ran at its own doses, on flat faces, and is fitted to no case, but wasn't built blind to any. Growth counted, self-limited or not, at any temperature that the paper tried, unless one foreign solid stayed favoured. The figures are rev-vdW-DF2's. Its new cases are too few for a pass. Of 6 processes that grew the metal, it grew it in 3, but all of those are just old cases with one more dose. In 6 that grew an oxide or a nitride, it grew no metal, but nothing else either. For 7 precursors, its temperatures of decomposition were a mean 219 K from the published ones (42% of the absolute temperature; +162 K with its sign), or 120 K (23%; +40 K) if their carbon can become graphite, against 85 K for guessing their median. Many of the published ones are only upper bounds, and one is disputed. On the old cases, which are no test of the changes, it grew the metal in 19 of the 24 that did (RPBE in 4, and rev-vdW-DF2 in 2 if every adsorbate crowds every other), and wrongly in 3 of the 11 that didn't. It was off by 78 K (16%; +58 K) in 18 lowest reported temperatures of growth, against 47 K for guessing, and by 267 K (50%; +255 K) in 8 of decomposition, or 126 K (24%; +37 K) with graphite, against 86 K. Temperatures outside 50 to 650 °C count as those ends, and without graphite 9 of the 15 precursors didn't decompose below 650 °C. Most of the processes that grew the metal burn the ligands of Ru, Rh or Ir, and none confirms the model's growth from a chloride, or of a silicide or an aluminide. The model also missed our pass mark on published processes for Co, Cu, Ni, Pt, W and four nitrides, with no silicide or aluminide among them. They were listed beforehand, but the model was then changed after runs on closely related cycles, and a few weren't calculated. In rev-vdW-DF2 it grew the metal in 13 of 15 that did (7 if every adsorbate crowds every other, and 4 in RPBE), though two of those were only a Cu precursor's own decomposition. The count stayed at 13 until more of nitrogen's steps were added, which made it 14, but that came after these results had been seen, so the gain is no test. It grew the metal in just 2 of 12 more that had been set aside as poorer tests. It grew a conducting nitride in 2 of 10 that did, and only from 450 °C. Of 28 that gave an oxide, another nitride or nothing, it wrongly grew the conductor in 11 (4 with that crowding), and nothing in 14. With O₂ or O₃ as the only co-reactant, all 12 processes of Co, Cu, Ni and W really gave oxides, but it gave the metal in 7. It was off by a mean 122 K (23% of the absolute temperature; +89 K with its sign) in 11 lowest reported temperatures of growth, most of all on the nitrides, against 79 K for guessing their median. In 11 temperatures of decomposition, many only bounds and none on Cu or Ni, it was off by 264 K (51%; +264 K), or 135 K (26%; +84 K) with graphite, against 66 K. Those figures count as 650 °C the 2 that didn't grow below that, and the 7 that didn't decompose (1 with graphite)."], "members": [{"member": "Mo(110)", "note": "MoI3 leaves as fast as its vapour pressure in the model allows at 400 to 425 °C in rev-vdW-DF2; 425 to 525 °C in r²SCAN+rVV10; 425 to 450 °C in optB88-vdW. That rate is an upper bound, and the pressure can be several powers of ten off, so any etching, onset or end of growth there is unsure. In rev-vdW-DF2 MoI4's dose is over 10,000 times its vapour pressure at 50 to 75 °C, so it would probably just condense there. The model doesn't let it, so any growth there may be false.", "r²SCAN+rVV10": 623.0, "optB88-vdW": 548.0}, {"member": "Mo₃Si(110)", "note": "Any metal from the precursor by itself grows at this compound face's rates, though it would soon cover the face, so such growth may be false. MoI3 leaves as fast as its vapour pressure in the model allows at 425 to 450 °C in r²SCAN+rVV10. That rate is an upper bound, and the pressure can be several powers of ten off, so any etching, onset or end of growth there is unsure. In rev-vdW-DF2 MoI4's dose is over 10,000 times its vapour pressure at 50 to 75 °C, so it would probably just condense there. The model doesn't let it, so any growth there may be false.", "rev-vdW-DF2": 423.0, "r²SCAN+rVV10": 498.0, "RPBE": 398.0}, {"member": "Mo₅Si₃(110)", "note": "Any metal from the precursor by itself grows at this compound face's rates, though it would soon cover the face, so such growth may be false. MoI3 leaves as fast as its vapour pressure in the model allows at 400 to 500 °C in rev-vdW-DF2; 425 to 550 °C in r²SCAN+rVV10; 425 to 500 °C in optB88-vdW. That rate is an upper bound, and the pressure can be several powers of ten off, so any etching, onset or end of growth there is unsure. In rev-vdW-DF2 MoI4's dose is over 10,000 times its vapour pressure at 50 to 75 °C, so it would probably just condense there. The model doesn't let it, so any growth there may be false.", "rev-vdW-DF2": 698.0, "optB88-vdW": 673.0, "RPBE": 623.0}, {"member": "hexagonal MoSi₂(10-11)", "note": "Any metal from the precursor by itself grows at this compound face's rates, though it would soon cover the face, so such growth may be false. MoI3 leaves as fast as its vapour pressure in the model allows at 425 °C in r²SCAN+rVV10. That rate is an upper bound, and the pressure can be several powers of ten off, so any etching, onset or end of growth there is unsure. In rev-vdW-DF2 MoI4's dose is over 10,000 times its vapour pressure at 50 to 75 °C, so it would probably just condense there. The model doesn't let it, so any growth there may be false. Near or below the simulated amounts of I*, DFT's layers rebuild the face or react, so their saturation is unsure, and a real face may go on reacting.", "rev-vdW-DF2": 423.0, "r²SCAN+rVV10": 498.0, "optB88-vdW": 423.0}, {"member": "tetragonal MoSi₂(110)", "note": "Any metal from the precursor by itself grows at this compound face's rates, though it would soon cover the face, so such growth may be false. MoI3 leaves as fast as its vapour pressure in the model allows at 400 to 475 °C in rev-vdW-DF2; 425 to 575 °C in r²SCAN+rVV10; 425 to 500 °C in optB88-vdW. That rate is an upper bound, and the pressure can be several powers of ten off, so any etching, onset or end of growth there is unsure. In rev-vdW-DF2 MoI4's dose is over 10,000 times its vapour pressure at 50 to 75 °C, so it would probably just condense there. The model doesn't let it, so any growth there may be false.", "rev-vdW-DF2": 648.0, "r²SCAN+rVV10": 748.0, "optB88-vdW": 648.0, "RPBE": 573.0}, {"member": "tetragonal MoSi₂(112)", "note": "Any metal from the precursor by itself grows at this compound face's rates, though it would soon cover the face, so such growth may be false. MoI3 leaves as fast as its vapour pressure in the model allows at 425 °C in r²SCAN+rVV10. That rate is an upper bound, and the pressure can be several powers of ten off, so any etching, onset or end of growth there is unsure. In rev-vdW-DF2 MoI4's dose is over 10,000 times its vapour pressure at 50 to 75 °C, so it would probably just condense there. The model doesn't let it, so any growth there may be false.", "rev-vdW-DF2": 573.0, "r²SCAN+rVV10": 598.0, "optB88-vdW": 598.0, "RPBE": 573.0}]}, {"quantity": "the width of the film's window of self-limited growth up to 400 °C, in K (25 for each temperature in it)", "methods_and_checks": ["Our own mean-field simulations of thermal ALD on one face of the film, every 25 °C from 50 to 650 °C, with rate constants from plane-wave DFT: rev-vdW-DF2's structures and vibrations, and each functional's single points. Doses are 10 Pa of the precursor for 2 s and 100 Pa of each co-reactant for 10 s. optB88-vdW is close kin to rev-vdW-DF2, and RPBE has no dispersion, which can give a molecule a false barrier to landing. The model has only the film's own surface and buries free carbon only where a quantity says so, so it can miss the decomposition that ends a real window. It assumes that by-products never return, so that an uphill cycle can run, that a dose of Si or B limits itself, and that just one layer of a compound film can react in a cycle, and mixes freely. It also assumes that H and a co-reactant's own species don't crowd the precursor's, though in DFT's layers they do. Many windows rest on that, so a note gives rev-vdW-DF2's value with shared crowding where it differs. Each cycle has its own list of steps, whose choice can change a carbon-bearing precursor's growth hundreds of times, and decide whether there is any. A full layer can jam, since a step's products need their whole size in it, which can give a false lack of growth. Growth counts as the film's where it's near its composition, the precursor doesn't go on depositing with its residues, and no one foreign solid stays favoured, with over one atom a nm² of its foreign elements on the face, through all the doses (in unlimited growth, the precursor's) of the last cycle, or of most of the last ones where they swing. One usually is after some dose, so a real film may be impure. Growth doesn't count as self-limited where a longer dose of the precursor, or of a co-reactant with Al or Zn, was found to raise the deposit steeply, to several layers. All four functionals put every checked deposition from a halide, a carbonyl or RuO4 too far uphill, by about half of its enthalpy's mean size, so a lack of growth, or etching, may be false even where they agree. This model missed our pass mark against published processes (70% of each outcome right, and temperatures within 50 K, better than guessing their median and 75% in order). So did an earlier version, whose cases guided its changes. It ran at its own doses, on flat faces, and is fitted to no case, but wasn't built blind to any. Growth counted, self-limited or not, at any temperature that the paper tried, unless one foreign solid stayed favoured. The figures are rev-vdW-DF2's. Its new cases are too few for a pass. Of 6 processes that grew the metal, it grew it in 3, but all of those are just old cases with one more dose. In 6 that grew an oxide or a nitride, it grew no metal, but nothing else either. For 7 precursors, its temperatures of decomposition were a mean 219 K from the published ones (42% of the absolute temperature; +162 K with its sign), or 120 K (23%; +40 K) if their carbon can become graphite, against 85 K for guessing their median. Many of the published ones are only upper bounds, and one is disputed. On the old cases, which are no test of the changes, it grew the metal in 19 of the 24 that did (RPBE in 4, and rev-vdW-DF2 in 2 if every adsorbate crowds every other), and wrongly in 3 of the 11 that didn't. It was off by 78 K (16%; +58 K) in 18 lowest reported temperatures of growth, against 47 K for guessing, and by 267 K (50%; +255 K) in 8 of decomposition, or 126 K (24%; +37 K) with graphite, against 86 K. Temperatures outside 50 to 650 °C count as those ends, and without graphite 9 of the 15 precursors didn't decompose below 650 °C. Most of the processes that grew the metal burn the ligands of Ru, Rh or Ir, and none confirms the model's growth from a chloride, or of a silicide or an aluminide. The model also missed our pass mark on published processes for Co, Cu, Ni, Pt, W and four nitrides, with no silicide or aluminide among them. They were listed beforehand, but the model was then changed after runs on closely related cycles, and a few weren't calculated. In rev-vdW-DF2 it grew the metal in 13 of 15 that did (7 if every adsorbate crowds every other, and 4 in RPBE), though two of those were only a Cu precursor's own decomposition. The count stayed at 13 until more of nitrogen's steps were added, which made it 14, but that came after these results had been seen, so the gain is no test. It grew the metal in just 2 of 12 more that had been set aside as poorer tests. It grew a conducting nitride in 2 of 10 that did, and only from 450 °C. Of 28 that gave an oxide, another nitride or nothing, it wrongly grew the conductor in 11 (4 with that crowding), and nothing in 14. With O₂ or O₃ as the only co-reactant, all 12 processes of Co, Cu, Ni and W really gave oxides, but it gave the metal in 7. It was off by a mean 122 K (23% of the absolute temperature; +89 K with its sign) in 11 lowest reported temperatures of growth, most of all on the nitrides, against 79 K for guessing their median. In 11 temperatures of decomposition, many only bounds and none on Cu or Ni, it was off by 264 K (51%; +264 K), or 135 K (26%; +84 K) with graphite, against 66 K. Those figures count as 650 °C the 2 that didn't grow below that, and the 7 that didn't decompose (1 with graphite)."], "members": [{"member": "Mo(110)", "note": "MoI3 leaves as fast as its vapour pressure in the model allows at 400 to 425 °C in rev-vdW-DF2; 425 to 525 °C in r²SCAN+rVV10; 425 to 450 °C in optB88-vdW. That rate is an upper bound, and the pressure can be several powers of ten off, so any etching, onset or end of growth there is unsure. In rev-vdW-DF2 MoI4's dose is over 10,000 times its vapour pressure at 50 to 75 °C, so it would probably just condense there. The model doesn't let it, so any growth there may be false.", "rev-vdW-DF2": 0.0}, {"member": "Mo₃Si(110)", "note": "Any metal from the precursor by itself grows at this compound face's rates, though it would soon cover the face, so such growth may be false. MoI3 leaves as fast as its vapour pressure in the model allows at 425 to 450 °C in r²SCAN+rVV10. That rate is an upper bound, and the pressure can be several powers of ten off, so any etching, onset or end of growth there is unsure. In rev-vdW-DF2 MoI4's dose is over 10,000 times its vapour pressure at 50 to 75 °C, so it would probably just condense there. The model doesn't let it, so any growth there may be false. In rev-vdW-DF2 at 150 to 275 °C a dose converts or removes nearly all of the main solid in the one layer within reach, so with a deeper reach it might go on.", "rev-vdW-DF2": 0.0, "optB88-vdW": 0.0, "RPBE": 0.0}, {"member": "Mo₅Si₃(110)", "note": "Any metal from the precursor by itself grows at this compound face's rates, though it would soon cover the face, so such growth may be false. MoI3 leaves as fast as its vapour pressure in the model allows at 400 to 500 °C in rev-vdW-DF2; 425 to 550 °C in r²SCAN+rVV10; 425 to 525 °C in optB88-vdW. That rate is an upper bound, and the pressure can be several powers of ten off, so any etching, onset or end of growth there is unsure. In rev-vdW-DF2 MoI4's dose is over 10,000 times its vapour pressure at 50 to 75 °C, so it would probably just condense there. The model doesn't let it, so any growth there may be false. Growth counts as self-limited at 525 to 550 °C in r²SCAN+rVV10, though it's unlimited at a lower temperature. Only thresholds tell the two apart, so it may still rise in step with the dose.", "rev-vdW-DF2": 0.0, "optB88-vdW": 0.0, "RPBE": 0.0}, {"member": "hexagonal MoSi₂(10-11)", "note": "With shared crowding, 0 K. At 175 °C rev-vdW-DF2 favours solid MoI2 after MoI4, by 0.13 eV an atom. The model keeps such atoms on top, for another dose to remove, so a real film may be less pure, or that solid. Any metal from the precursor by itself grows at this compound face's rates, though it would soon cover the face, so such growth may be false. MoI3 leaves as fast as its vapour pressure in the model allows at 425 °C in r²SCAN+rVV10. That rate is an upper bound, and the pressure can be several powers of ten off, so any etching, onset or end of growth there is unsure. In rev-vdW-DF2 MoI4's dose is over 10,000 times its vapour pressure at 50 to 75 °C, so it would probably just condense there. The model doesn't let it, so any growth there may be false. At 150 °C in optB88-vdW the cycles don't settle, but swing, and their mean is given. Such swings need the model's uniform layer, and may not be real. Whether the film grows up to 400 °C in rev-vdW-DF2 is reversed if a metal atom can join or leave the film with one halogen, as at a kink. In rev-vdW-DF2 at 175 to 250 °C a dose converts or removes nearly all of the main solid in the one layer within reach, so with a deeper reach it might go on. Near or below the simulated amounts of I*, DFT's layers rebuild the face or react, so their saturation is unsure, and a real face may go on reacting.", "optB88-vdW": 50.0, "RPBE": 0.0}, {"member": "tetragonal MoSi₂(110)", "note": "With shared crowding, 0 K. Any metal from the precursor by itself grows at this compound face's rates, though it would soon cover the face, so such growth may be false. MoI3 leaves as fast as its vapour pressure in the model allows at 400 to 475 °C in rev-vdW-DF2; 425 to 575 °C in r²SCAN+rVV10; 425 to 500 °C in optB88-vdW. That rate is an upper bound, and the pressure can be several powers of ten off, so any etching, onset or end of growth there is unsure. In rev-vdW-DF2 MoI4's dose is over 10,000 times its vapour pressure at 50 to 75 °C, so it would probably just condense there. The model doesn't let it, so any growth there may be false."}, {"member": "tetragonal MoSi₂(112)", "note": "With shared crowding, 0 K. At 300 °C rev-vdW-DF2 favours solid MoI2 after MoI4, by 0.14 eV an atom. The model keeps such atoms on top, for another dose to remove, so a real film may be less pure, or that solid. Any metal from the precursor by itself grows at this compound face's rates, though it would soon cover the face, so such growth may be false. MoI3 leaves as fast as its vapour pressure in the model allows at 425 °C in r²SCAN+rVV10. That rate is an upper bound, and the pressure can be several powers of ten off, so any etching, onset or end of growth there is unsure. In rev-vdW-DF2 MoI4's dose is over 10,000 times its vapour pressure at 50 to 75 °C, so it would probably just condense there. The model doesn't let it, so any growth there may be false. Near or below the simulated amounts of Si*, DFT's layers rebuild the face or react, so their saturation is unsure, and a real face may go on reacting.", "RPBE": 0.0}]}]}